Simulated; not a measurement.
{"material": "P4₂/mnm MgF₂(100) on P3₁21 GeO₂(10-11)", "family": "junctions of semiconductors and insulators", "design": {"substrate": "GeO2 P3_121", "film": "MgF2", "fit": 1}, "method": "One abrupt interface between two stoichiometric slabs in vacuum, at 0 K, with the film strained to the substrate. Indices are on the axes of each space group's standard setting. Each crystal was relaxed beforehand in r²SCAN+rVV10 in VASP. The learned potential PET-MAD ranked its faces and endings, and with D3 chose the arrangement, and but for magnetic metals and some other magnets set the film's thinning and inner displacements and each slab's far face, which DFT holds as they are. r²SCAN+rVV10 in our DFT code (PAW, 480 eV, dipole correction) relaxed up to 6 Å on each side of the interface, and the same atoms of each slab alone, for up to three pairs of endings. The values are those of the pair with the highest work of separation less the cost of its two cuts, which is the potential's less what the bare slabs gain in DFT. That pair's bare substrate is then looked up in a table, made once beforehand, of the slabs that this library's calculations relaxed for the same cut of that face. The lowest in the same cell and on the same k-mesh is taken, unless one on another mesh, or in a smaller cell that tiles this one, is clearly lower. Any with more paired anions is passed over. The table's slab is run as it stands, in this cell and on this k-mesh, and here it's 0.22 J/m² lower than the search's own. So the work of separation, the substrate's bare levels and the dipole are that slab's. The bare film is the search's own, and may not be its lowest. The field that carries the joined cell's band edges to the interface is still fitted with the search's own slab. Band edges are those of the unstrained bulk crystals in HSE06, plus any spin–orbit shift, lined up by the atoms' potentials in each slab's middle, and followed to the interface along any field there. The spin–orbit shifts of GeO₂ are from r²SCAN in VASP.", "check_against_measurements": {"summary": "The valence offsets were compared with published measurements on 103 pairs, whatever face was measured, and the conduction offsets on 40, many of them derived from measured gaps. They were 0.91 and 0.93 eV off (root mean square). Half of the valence offsets were within 0.38 eV, but 19 missed by over 1 eV, and the worst by 3.9 eV. Sorted afterwards, those with a face that is said to be made neutral by a partly filled plane, or with a warning of a field, did no better than predicting no change, and those with a gap of over 6 eV were about 1.2 eV off. The work and the dipole are unchecked. About a fifth of the library was added after this comparison: most of its magnets, ordered alloys and semimetals, every crystal of over 24 atoms, and those with Pr, Nd or a noble gas.", "properties": {"valence offset": {"bar": "missed, with a mean error in a change of 0.92 eV, against a bar of 0.35 and 1.76 for predicting no change", "least_change_taken_as_resolved": "0.95 eV"}, "conduction offset": {"bar": "missed, with a mean error in a change of 0.70 eV, against a bar of 0.35 and 1.42 for predicting no change", "least_change_taken_as_resolved": "0.95 eV"}}}, "warnings": ["Nothing tests how far the two crystals would react in time, or whether this interface could be grown. Other faces, endings or oxygen contents can give very different values."], "caution": "Some of these results are doubtful; see the notes after them.", "substrate": {"formula": "GeO2", "space_group": "P3_121", "lattice_lengths_A": [4.927, 4.927, 5.651], "face": "(10-11)", "cells_in_the_ending": 1, "outer_planes_before_relaxing": "O, GeO at 0.9 Å, GeO₂ at 1.3 Å, GeO at 1.8 Å", "on_the_relaxed_bare_face": "each element's outermost atom lies at a depth of 0.0 Å for O and 1.1 Å for Ge", "hse06_gap_eV": 5.43, "r2scan_rvv10_gap_without_spin_orbit_coupling_eV": 4.14, "spin_orbit_coupling_included": true, "bare_ionisation_energy_eV": 9.52, "bare_electron_affinity_eV": 4.09}, "film": {"formula": "MgF2", "space_group": "P4_2/mnm", "lattice_lengths_A": [4.586, 4.586, 3.027], "face": "(100)", "cells_in_the_ending": 1, "outer_planes_before_relaxing": "F, Mg at 0.9 Å, F at 1.8 Å, F at 2.3 Å", "on_the_relaxed_bare_face": "each element's outermost atom lies at a depth of 0.0 Å for F and 1.0 Å for Mg", "note": "The lattice lengths are the unstrained crystal's, and the bare levels the strained film's.", "hse06_gap_eV": 9.63, "r2scan_rvv10_gap_without_spin_orbit_coupling_eV": 8.14, "spin_orbit_coupling_included": false, "bare_ionisation_energy_eV": 11.73, "bare_electron_affinity_eV": 2.1}, "fit": "5 cells of MgF₂(100) on 2 of GeO₂(10-11), with [01-2] along [2-1-1-3], in 69.8 Å² and 228 atoms; the film is strained by +2.1% and −1.5% in the plane and −0.4% along its normal", "values": {"valence_offset_eV": -1.55, "conduction_offset_eV": 2.65, "work_of_separation_J_per_m2": 0.79, "shortest_distance_across_A": 1.77, "interface_dipole_eV": 0.63, "alignment": "straddling (type I), with the lower conduction edge in GeO₂ and the higher valence edge in GeO₂"}, "standard_errors": {}, "definitions": {"valence_offset_eV": "The film's valence edge less the substrate's.", "conduction_offset_eV": "The film's conduction edge less the substrate's.", "work_of_separation_J_per_m2": "The energy to part the interface into two relaxed slabs, with the film still strained.", "shortest_distance_across_A": "The shortest distance between an atom of the substrate and one of the film.", "interface_dipole_eV": "How far joining raises the film's levels against the substrate's, from where a common vacuum level puts them."}, "search": ["the learned potential PET-MAD, with D3's dispersion, relaxed 32 placings, and has a work of separation of 0.97 J/m² for this one, against its own bare slabs", "GeO₂ ends, before relaxing and in one cell of its face, in O, GeO at 0.9 Å, GeO₂ at 1.3 Å, GeO at 1.8 Å", "MgF₂ ends, before relaxing and in one cell of its face, in F, Mg at 0.9 Å, F at 1.8 Å, F at 2.3 Å"], "other_endings": [], "bonding": "shortest distance across 1.77 Å (F–Ge, the film's atom first); contacts within 1.17 times their covalent radii and 0.7 Å of both atoms' shortest: F–Ge 2.9 per nm² at 1.77–1.78 Å, Mg–O 5.7 per nm² at 1.98–2.20 Å", "structure": {"cell_A": [[2.464, 7.081, 0.0], [-9.855, 0.0, 0.0], [0.0, 0.0, 51.84]], "symbols": "O O Ge O Ge O Ge O O O O Ge O Ge O Ge O O O O Ge O Ge O Ge O O O O Ge O Ge O Ge O O O O Ge O Ge O Ge O O O O Ge O Ge O Ge O O O O Ge O Ge O Ge O O O O Ge O Ge O Ge O O O O Ge O Ge O Ge O O O O Ge O Ge O Ge O O O O Ge O Ge O Ge O O O O Ge O Ge O Ge O O F Mg F F Mg F F Mg F F Mg F F Mg F F Mg F F Mg F F Mg F F Mg F F Mg F F Mg F F Mg F F Mg F F Mg F F Mg F F Mg F F Mg F F Mg F F Mg F F Mg F F Mg F F Mg F F Mg F F Mg F F Mg F F Mg F F Mg F F Mg F F Mg F F Mg F F Mg F F Mg F F Mg F F Mg F F Mg F F Mg F F Mg F F Mg F F Mg F F Mg F", "substrate_atoms": 108, "positions_from_the_learned_potential_A": [[-3.4, 1.93, 6.67], [-5.37, 4.03, 7.38], [1.49, 7.06, 8.77], [-2.61, 5.78, 7.96], [-4.32, 2.66, 7.82], [-5.11, 6.81, 8.51], [-5.93, 5.26, 8.41], [-0.54, 1.62, 8.82], [-3.53, 3.35, 9.3], [-5.96, 4.8, 10.12], [-3.12, 6.72, 10.72], [-3.77, 2.75, 10.9], [-2.92, 1.22, 11.2], [-2.12, 5.28, 11.36], [-5.35, 2.46, 11.58], [-1.31, 1.0, 11.78], [-3.2, 4.05, 11.93], [-6.1, 5.78, 12.71], [-1.17, 0.46, 13.43], [-3.2, 2.19, 14.21], [-6.29, 5.3, 14.39], [-5.49, 3.77, 14.68], [-2.2, 0.87, 14.77], [-3.02, 5.05, 14.87], [-3.83, 3.52, 15.16], [-5.66, 6.62, 15.33], [-1.17, 1.27, 16.12], [-3.63, 3.04, 16.83], [-5.66, 4.77, 17.62], [-1.36, 0.79, 17.79], [-3.02, 6.34, 18.08], [-4.66, 3.44, 18.18], [-3.02, 0.54, 18.27], [-6.29, 6.09, 18.56], [-0.74, 2.12, 18.74], [-3.63, 3.85, 19.53], [-6.1, 5.61, 20.24], [-0.74, 0.26, 21.18], [-3.79, 3.35, 21.2], [-2.97, 1.86, 21.6], [-2.19, 6.03, 21.58], [-5.43, 3.11, 21.71], [-1.32, 1.61, 22.12], [-3.12, 4.66, 22.14], [-5.99, 6.46, 22.9], [-1.13, 1.26, 23.82], [-3.29, 2.51, 25.19], [-6.17, 5.94, 24.56], [-5.45, 4.33, 24.7], [-2.04, 1.25, 25.31], [-3.0, 5.52, 24.88], [-3.86, 4.11, 25.37], [-0.49, 6.86, 25.58], [-1.09, 1.29, 26.75], [-8.33, 1.93, 6.67], [-0.45, 4.03, 7.38], [-3.44, 7.06, 8.77], [-7.54, 5.78, 7.96], [0.6, 2.66, 7.82], [-0.18, 6.81, 8.51], [-1.0, 5.26, 8.41], [-5.46, 1.62, 8.82], [-8.45, 3.35, 9.3], [-1.03, 4.8, 10.12], [1.8, 6.72, 10.72], [-8.7, 2.75, 10.9], [-7.85, 1.22, 11.2], [-7.05, 5.28, 11.36], [-0.42, 2.46, 11.58], [-6.24, 1.0, 11.78], [-8.13, 4.05, 11.93], [-1.17, 5.78, 12.71], [-6.1, 0.46, 13.43], [-8.13, 2.19, 14.21], [-1.36, 5.3, 14.39], [-0.56, 3.77, 14.68], [-7.13, 0.87, 14.77], [-7.95, 5.05, 14.87], [1.1, 3.52, 15.16], [-0.74, 6.62, 15.33], [-6.1, 1.27, 16.12], [-8.56, 3.04, 16.83], [-0.74, 4.77, 17.62], [-6.29, 0.79, 17.79], [1.91, 6.34, 18.08], [0.26, 3.44, 18.18], [-7.95, 0.54, 18.27], [-1.36, 6.09, 18.56], [-5.66, 2.12, 18.74], [1.3, 3.85, 19.53], [-1.17, 5.61, 20.24], [-5.67, 0.28, 21.11], [-8.69, 3.33, 21.19], [-7.87, 1.83, 21.52], [-7.08, 6.02, 21.61], [-0.49, 3.09, 21.7], [-6.24, 1.6, 22.1], [-8.06, 4.66, 22.14], [-1.16, 6.5, 22.91], [-5.97, 1.2, 23.8], [-8.13, 2.69, 24.3], [-1.34, 5.82, 24.5], [-0.54, 4.26, 24.51], [-7.04, 1.58, 25.14], [1.97, 5.65, 24.81], [1.11, 4.15, 24.96], [-7.93, 0.1, 25.56], [-6.5, 2.26, 26.63], [1.03, 3.39, 45.17], [-8.89, 1.78, 44.18], [-0.56, 2.85, 43.33], [-7.64, 2.16, 42.74], [-7.22, 3.88, 41.86], [-0.41, 1.35, 40.97], [-8.55, 3.47, 40.46], [-8.94, 1.76, 39.56], [-0.46, 2.88, 38.66], [-7.61, 2.17, 38.17], [-7.22, 3.88, 37.27], [-0.42, 1.35, 36.38], [-8.56, 3.47, 35.88], [-8.94, 1.76, 34.99], [-0.46, 2.88, 34.09], [-7.61, 2.17, 33.6], [-7.22, 3.88, 32.7], [-0.42, 1.35, 31.8], [-8.55, 3.48, 31.32], [-8.9, 1.77, 30.43], [-0.34, 2.9, 29.46], [-7.57, 2.18, 29.01], [-7.22, 3.85, 27.97], [1.05, 3.83, 26.7], [-3.41, 1.98, 45.17], [-3.47, 0.37, 44.18], [-4.99, 1.44, 43.33], [-2.22, 0.75, 42.74], [-1.8, 2.47, 41.86], [-2.39, 7.01, 40.97], [-3.13, 2.05, 40.46], [-3.52, 0.34, 39.56], [-4.9, 1.46, 38.66], [-2.19, 0.75, 38.17], [-1.8, 2.47, 37.27], [-2.4, 7.01, 36.38], [-3.14, 2.05, 35.88], [-3.52, 0.34, 34.99], [-4.9, 1.46, 34.09], [-2.19, 0.75, 33.6], [-1.8, 2.47, 32.7], [-2.41, 7.01, 31.79], [-3.17, 2.03, 31.36], [-3.51, 0.35, 30.39], [-4.86, 1.5, 29.46], [-2.14, 0.78, 29.04], [-1.71, 2.53, 28.17], [-2.61, 6.9, 27.23], [-7.84, 0.56, 45.17], [-5.44, 6.03, 44.18], [-9.43, 0.02, 43.33], [-4.19, 6.41, 42.74], [-6.24, 1.05, 41.86], [-6.82, 5.6, 40.97], [-7.56, 0.64, 40.46], [-5.5, 6.01, 39.56], [-9.33, 0.05, 38.66], [-4.16, 6.42, 38.17], [-6.23, 1.05, 37.27], [-6.83, 5.59, 36.38], [-7.57, 0.64, 35.88], [-5.5, 6.01, 34.99], [-9.33, 0.05, 34.09], [-4.16, 6.42, 33.6], [-6.23, 1.05, 32.7], [-6.86, 5.59, 31.78], [-7.59, 0.61, 31.33], [-5.56, 5.98, 30.37], [-9.32, 0.12, 29.44], [-4.22, 6.41, 29.06], [-6.21, 1.0, 28.13], [-6.86, 5.58, 27.23], [0.04, 6.23, 45.17], [-0.02, 4.62, 44.18], [-1.54, 5.69, 43.33], [1.23, 4.99, 42.74], [1.65, 6.72, 41.86], [-1.4, 4.18, 40.97], [0.32, 6.3, 40.46], [-0.08, 4.59, 39.56], [-1.45, 5.71, 38.66], [1.26, 5.0, 38.17], [1.65, 6.72, 37.27], [-1.41, 4.18, 36.38], [0.31, 6.3, 35.88], [-0.08, 4.59, 34.99], [-1.45, 5.71, 34.09], [1.26, 5.0, 33.6], [1.65, 6.72, 32.7], [-1.41, 4.17, 31.79], [0.31, 6.31, 31.33], [-0.03, 4.62, 30.39], [-1.42, 5.72, 29.52], [1.26, 5.08, 28.99], [1.72, 6.78, 28.01], [-1.7, 4.13, 27.13], [-4.39, 4.81, 45.17], [-4.46, 3.2, 44.18], [-5.98, 4.27, 43.33], [-3.2, 3.58, 42.74], [-2.79, 5.3, 41.86], [-5.83, 2.77, 40.97], [-4.12, 4.89, 40.46], [-4.51, 3.18, 39.56], [-5.88, 4.3, 38.66], [-3.18, 3.59, 38.17], [-2.78, 5.3, 37.27], [-5.84, 2.76, 36.38], [-4.12, 4.89, 35.88], [-4.51, 3.18, 34.99], [-5.88, 4.3, 34.09], [-3.18, 3.59, 33.6], [-2.78, 5.3, 32.7], [-5.86, 2.75, 31.8], [-4.17, 4.89, 31.34], [-4.51, 3.17, 30.43], [-5.87, 4.23, 29.44], [-3.07, 3.55, 29.18], [-2.8, 5.29, 28.2], [-4.26, 4.41, 27.06]], "relaxed_positions_A": [[-3.4, 1.93, 6.67], [-5.37, 4.03, 7.38], [1.49, 7.06, 8.77], [-2.61, 5.78, 7.96], [-4.32, 2.66, 7.82], [-5.11, 6.81, 8.51], [-5.93, 5.26, 8.41], [-0.54, 1.62, 8.82], [-3.53, 3.35, 9.3], [-5.96, 4.8, 10.12], [-3.12, 6.72, 10.72], [-3.77, 2.75, 10.9], [-2.92, 1.22, 11.2], [-2.12, 5.28, 11.36], [-5.35, 2.46, 11.58], [-1.31, 1.0, 11.78], [-3.2, 4.05, 11.93], [-6.1, 5.78, 12.71], [-1.17, 0.46, 13.43], [-3.2, 2.19, 14.21], [-6.29, 5.3, 14.39], [-5.49, 3.77, 14.68], [-2.2, 0.87, 14.77], [-3.02, 5.05, 14.87], [-3.83, 3.52, 15.16], [-5.66, 6.62, 15.33], [-1.17, 1.27, 16.12], [-3.63, 3.04, 16.83], [-5.66, 4.77, 17.62], [-1.36, 0.79, 17.79], [-3.02, 6.34, 18.08], [-4.66, 3.44, 18.18], [-3.02, 0.54, 18.27], [-6.29, 6.09, 18.56], [-0.74, 2.12, 18.74], [-3.63, 3.85, 19.53], [-6.1, 5.61, 20.24], [-0.75, 0.26, 21.16], [-3.79, 3.36, 21.2], [-2.98, 1.86, 21.59], [-2.19, 6.03, 21.58], [-5.44, 3.11, 21.71], [-1.33, 1.61, 22.1], [-3.13, 4.66, 22.14], [-5.99, 6.46, 22.9], [-1.12, 1.25, 23.8], [-3.3, 2.5, 25.16], [-6.17, 5.94, 24.57], [-5.45, 4.33, 24.69], [-2.03, 1.26, 25.29], [-3.0, 5.52, 24.87], [-3.86, 4.1, 25.36], [-0.48, 6.86, 25.57], [-1.08, 1.3, 26.73], [-8.33, 1.93, 6.67], [-0.45, 4.03, 7.38], [-3.44, 7.06, 8.77], [-7.54, 5.78, 7.96], [0.6, 2.66, 7.82], [-0.18, 6.81, 8.51], [-1.0, 5.26, 8.41], [-5.46, 1.62, 8.82], [-8.45, 3.35, 9.3], [-1.03, 4.8, 10.12], [1.8, 6.72, 10.72], [-8.7, 2.75, 10.9], [-7.85, 1.22, 11.2], [-7.05, 5.28, 11.36], [-0.42, 2.46, 11.58], [-6.24, 1.0, 11.78], [-8.13, 4.05, 11.93], [-1.17, 5.78, 12.71], [-6.1, 0.46, 13.43], [-8.13, 2.19, 14.21], [-1.36, 5.3, 14.39], [-0.56, 3.77, 14.68], [-7.13, 0.87, 14.77], [-7.95, 5.05, 14.87], [1.1, 3.52, 15.16], [-0.74, 6.62, 15.33], [-6.1, 1.27, 16.12], [-8.56, 3.04, 16.83], [-0.74, 4.77, 17.62], [-6.29, 0.79, 17.79], [1.91, 6.34, 18.08], [0.26, 3.44, 18.18], [-7.95, 0.54, 18.27], [-1.36, 6.09, 18.56], [-5.66, 2.12, 18.74], [1.3, 3.85, 19.53], [-1.17, 5.61, 20.24], [-5.67, 0.28, 21.1], [-8.7, 3.33, 21.19], [-7.87, 1.83, 21.5], [-7.08, 6.02, 21.61], [-0.5, 3.09, 21.69], [-6.24, 1.6, 22.09], [-8.07, 4.66, 22.14], [-1.16, 6.5, 22.9], [-5.96, 1.19, 23.78], [-8.12, 2.69, 24.28], [-1.33, 5.82, 24.5], [-0.54, 4.26, 24.49], [-7.03, 1.58, 25.12], [1.96, 5.66, 24.79], [1.12, 4.15, 24.94], [-7.93, 0.11, 25.56], [-6.49, 2.27, 26.61], [1.03, 3.39, 45.16], [-8.89, 1.79, 44.17], [-0.56, 2.86, 43.33], [-7.64, 2.16, 42.73], [-7.22, 3.88, 41.85], [-0.41, 1.35, 40.96], [-8.55, 3.47, 40.45], [-8.94, 1.76, 39.55], [-0.46, 2.88, 38.65], [-7.61, 2.17, 38.16], [-7.22, 3.88, 37.26], [-0.42, 1.35, 36.37], [-8.56, 3.47, 35.87], [-8.94, 1.76, 34.98], [-0.46, 2.88, 34.08], [-7.61, 2.17, 33.59], [-7.22, 3.88, 32.69], [-0.42, 1.35, 31.78], [-8.55, 3.48, 31.31], [-8.89, 1.77, 30.41], [-0.34, 2.9, 29.43], [-7.56, 2.19, 29.0], [-7.21, 3.85, 27.95], [1.05, 3.82, 26.68], [-3.41, 1.98, 45.16], [-3.47, 0.37, 44.17], [-4.99, 1.44, 43.33], [-2.22, 0.75, 42.73], [-1.8, 2.47, 41.85], [-2.38, 7.02, 40.96], [-3.13, 2.06, 40.45], [-3.52, 0.34, 39.55], [-4.9, 1.47, 38.65], [-2.19, 0.76, 38.16], [-1.8, 2.47, 37.26], [-2.39, 7.01, 36.37], [-3.14, 2.05, 35.87], [-3.52, 0.34, 34.98], [-4.9, 1.47, 34.08], [-2.19, 0.76, 33.59], [-1.8, 2.47, 32.69], [-2.41, 7.01, 31.77], [-3.17, 2.03, 31.35], [-3.5, 0.35, 30.38], [-4.86, 1.5, 29.45], [-2.14, 0.78, 29.02], [-1.71, 2.53, 28.15], [-2.61, 6.9, 27.22], [-7.84, 0.56, 45.16], [-5.44, 6.03, 44.17], [-9.43, 0.02, 43.33], [-4.19, 6.41, 42.73], [-6.23, 1.05, 41.85], [-6.82, 5.6, 40.96], [-7.56, 0.64, 40.45], [-5.49, 6.01, 39.55], [-9.33, 0.05, 38.65], [-4.16, 6.42, 38.16], [-6.23, 1.05, 37.26], [-6.83, 5.6, 36.37], [-7.57, 0.64, 35.87], [-5.49, 6.01, 34.98], [-9.33, 0.05, 34.08], [-4.16, 6.42, 33.59], [-6.23, 1.05, 32.69], [-6.87, 5.59, 31.76], [-7.59, 0.61, 31.31], [-5.56, 5.98, 30.36], [-9.32, 0.13, 29.42], [-4.22, 6.42, 29.05], [-6.21, 1.01, 28.12], [-6.85, 5.58, 27.2], [0.04, 6.23, 45.16], [-0.02, 4.62, 44.17], [-1.54, 5.69, 43.33], [1.23, 4.99, 42.73], [1.65, 6.72, 41.85], [-1.4, 4.18, 40.96], [0.32, 6.3, 40.45], [-0.07, 4.59, 39.55], [-1.45, 5.71, 38.65], [1.26, 5.0, 38.16], [1.65, 6.72, 37.26], [-1.41, 4.18, 36.37], [0.31, 6.3, 35.87], [-0.07, 4.59, 34.98], [-1.45, 5.71, 34.08], [1.26, 5.0, 33.59], [1.65, 6.72, 32.69], [-1.41, 4.17, 31.77], [0.31, 6.31, 31.32], [-0.03, 4.62, 30.38], [-1.42, 5.72, 29.5], [1.27, 5.08, 28.97], [1.71, 6.77, 27.99], [-1.72, 4.13, 27.1], [-4.39, 4.81, 45.16], [-4.46, 3.2, 44.17], [-5.98, 4.27, 43.33], [-3.2, 3.58, 42.73], [-2.79, 5.3, 41.85], [-5.83, 2.77, 40.96], [-4.12, 4.89, 40.45], [-4.51, 3.18, 39.55], [-5.88, 4.3, 38.65], [-3.18, 3.59, 38.16], [-2.78, 5.3, 37.26], [-5.84, 2.76, 36.37], [-4.12, 4.89, 35.87], [-4.51, 3.18, 34.98], [-5.88, 4.3, 34.08], [-3.18, 3.59, 33.59], [-2.78, 5.3, 32.69], [-5.87, 2.75, 31.78], [-4.17, 4.89, 31.32], [-4.51, 3.17, 30.42], [-5.86, 4.23, 29.42], [-3.07, 3.55, 29.16], [-2.81, 5.29, 28.19], [-4.26, 4.4, 27.05]], "largest_force_eV_per_A": 0.045}, "notes_on_the_results": {"warnings": ["Alone, the slab of GeO₂ has states deep in its gap, as a face that isn't fully reconstructed does. Its bare levels, the dipole and the work may therefore be far from a real surface's, and so may the line-up where the crystals hardly bond.", "The joined cell has rearranged, moving an atom of F in MgF₂ by 2.9 Å, and another search could end elsewhere.", "The crystals have begun to react or mix, and the values include that. These atoms have lost at least half of their shortest bonds to their own crystal, and are bonded to the other: 2 F of MgF₂ (from Mg to Ge).", "Alone, the slab of GeO₂ has rearranged, moving an atom of O by 2.0 Å. Its bare levels are that slab's, and the work is measured against it.", "The method joins the film to the table's slab again only where under 0.5 J/m² of work is left, so this joined cell is the search's own, and may not be the lowest. A lower one would have a higher work, and could have another line-up and dipole.", "The comparison with measurements had each search's own bare slabs and joined cell, so it doesn't test a work that is found this way."]}, "run_times": ["structure search with the learned potential PET-MAD and D3 (228 atoms): 665 s on 16 vCPUs (AMD EPYC).", "r²SCAN+rVV10 potentials and edges of a bulk crystal in our DFT code, 2 runs (6 to 9 atoms): 3 to 4 s each on 16 vCPUs (AMD EPYC).", "HSE06 band edges of a bulk crystal in our DFT code, 2 runs (6 to 9 atoms): 5 to 9 s each on 16 vCPUs (AMD EPYC, Intel Xeon).", "r²SCAN+rVV10 relaxation of a slab in our DFT code, 3 runs (108 to 228 atoms): 50 to 303 s each on 16 vCPUs (AMD EPYC).", "r²SCAN+rVV10 single point of a slab in our DFT code, 3 runs (108 to 228 atoms): 50 to 214 s each on 16 vCPUs (AMD EPYC).", "r²SCAN+rVV10 single point of the table's slab in our DFT code (108 atoms): 113 s on 16 vCPUs (Intel Xeon).", "HSE06 band edges of GeO₂, at listed points and over the zone, in our DFT code (9 atoms): 12 s on 16 vCPUs (Intel Xeon).", "HSE06 band edges of MgF₂, at listed points and over the zone, in our DFT code (6 atoms): 9 s on 16 vCPUs (AMD EPYC)."]}